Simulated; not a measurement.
{"title": "Ordered monolayers of R–SiMe₂(NMe₂) (R = octadecyl) on α-cristobalite SiO₂(101) with 4.9 single silanols per nm²", "method": "Plane-wave PAW DFT in VASP 6.6.1, at 0 K with no vibrations. rev-vdW-DF2 relaxed the structures, and r²SCAN+rVV10, optB88-vdW and BEEF-vdW are single points on those. The three vdW-DFs use VASP's recommended PAW datasets at 500 eV, and r²SCAN+rVV10 harder ones at 600 eV. The single points have real-space projectors, a dipole correction and on a metal a finer mesh of k-points than the relaxations. Smearing is Gaussian, of 0.15 eV on a metal and otherwise 0.03, and energies are extrapolated to none. At each density, rigid molecules with extended chains were packed from random starts, the learned potential PET-MAD-S with D3 relaxed and varied the best of those, and DFT relaxed the lowest few. The free molecule is the lowest of up to four conformers, with its chain extended.", "known_errors": "This kind of calculation missed our marks against measured monolayers, each of which was compared at its measured density, or else at the one with the lowest energy per molecule. For 33 layers the change of work function was off by 0.5 to 0.6 eV (69 to 87%, by the functional), mostly too negative, which is about as poor as guessing one value. Only 8 of those were measured from a clean face, and there rev-vdW-DF2 was off by 0.4 eV (56%). The tilts of 22 were off by 23° (109%), mostly too large. The thicknesses of 13 were off by 18%, and the densities of 18 by 19%, both mostly too small. The energies are unchecked. A second, harder search of 55 random layers found a packing over 0.1 eV lower for 3 of them, by up to 0.3 eV (16%). It moved their changes of work function, which depend strongly on the packing, by about 0.14 eV (12%) on average, and by up to 1.6 eV. Finer k-points moved 16 layers' energies by at most 0.02 eV (0.3% on average). The layer is a perfect crystal with at most three molecules in its cell, on a flat face. So small a cell can space the heads unevenly, which overstates a layer's crowding. A real layer has disordered chains, domains and pinholes, and may rebuild the face, as thiolates do on Cu, Ag and Au by binding adatoms. The search started from the stated form of the head, with acidic protons free to move, so another form may be lower. No barrier to forming the layer, or to its falling apart, was calculated. The energies leave out the entropy that a gas loses on binding, and any solvent, so they don't by themselves say which density forms. ", "face": {"name": "α-cristobalite SiO₂(101) with 4.9 single silanols per nm²", "made": "The slab was cut from the bulk crystal, with two sheets of tetrahedra. Its lowest layers are held at the bulk's places, and their cut bonds are capped with H. Its top was annealed with the learned potential PET-MAD-S 1.6, and r²SCAN+rVV10 then chose among several forms. It keeps the lattice constants of r²SCAN+rVV10, and was relaxed again in each layer's own cell."}, "molecule": {"formula": "C₂₂H₄₉NSi", "smiles": "CN(C)[Si](C)(C)CCCCCCCCCCCCCCCCCC", "R": "octadecyl"}, "equation": "O–H* + R–SiMe₂(NMe₂) → O–SiMe₂R* + HNMe₂", "notation": "* marks what is on the face, and a negative energy is downhill from the clean face and the gas. A tilt is from the face's normal, and the thickness runs from the clean face's highest atom to each molecule's highest, both other than H, and is averaged over the cell's molecules. The change of work function is that of the vacuum level over the face, against that under the slab. It leaves out band bending.", "layers": [{"molecules_per_nm²": 2.45, "area_per_molecule_Å²": 40.8, "molecules_in_the_cell": 2, "k_points": "2×2", "energy_of_the_equation_per_molecule_eV": {"rev-vdW-DF2": -2.05, "r²SCAN+rVV10": -2.09, "optB88-vdW": -2.78, "BEEF-vdW": -1.91}, "energy_per_area_in_rev-vdW-DF2_eV_per_nm²": -5.0, "change_of_work_function_eV": {"rev-vdW-DF2": -0.65, "r²SCAN+rVV10": -0.63, "optB88-vdW": -0.64, "BEEF-vdW": -0.64}, "tilt_of_each_tail_degrees": [63, 64], "thickness_Å": 12.3, "gauche_bonds_within_the_cell's_tails": 0, "each_molecule's_bonds_to_the_face_Å": ["Si–O 1.69", "Si–O 1.70"], "packings_relaxed_with_the_potential": 80, "DFT's_other_packings_above_it_eV_per_molecule": [0.02, 0.13]}], "structure_of_one_layer": {"molecules_per_nm²": 2.45, "cell_Å": [[7.455, -6.346, 0.0], [5.402, 6.346, 0.0], [0.0, 0.0, 54.0]], "atoms_Å": ["O 9.59 -2.07 2.33 held", "Si 10.32 -0.63 2.35 held", "H 10.81 -0.36 1.00 held", "O 9.27 0.52 2.77 held", "Si 5.98 -2.88 2.84 held", "H 5.46 -2.99 1.47 held", "O 7.45 -3.53 2.90 held", "O 6.11 -1.33 3.29 held", "Si 8.96 -3.16 3.35 held", "O 11.53 -0.60 3.41 held", "Si 9.11 1.72 3.87", "O 5.02 -3.67 3.89", "O 8.96 -2.53 4.86", "O 8.90 1.14 5.36", "O 7.63 -4.28 6.31", "Si 8.37 -2.83 6.35", "O 7.33 -1.66 6.80", "Si 9.46 1.31 6.88", "O 10.91 0.61 7.02", "O 4.20 -3.48 7.35", "Si 7.05 -5.36 7.40", "O 9.56 -2.83 7.46", "Si 7.17 -0.48 7.93", "O 8.41 0.57 7.86", "O 7.07 -4.77 8.92", "H 7.91 -4.49 9.32", "O 7.15 -1.03 9.45", "O 5.86 1.10 2.33 held", "Si 6.59 2.54 2.35 held", "H 7.08 2.81 1.00 held", "O 5.54 3.69 2.77 held", "Si 2.25 0.29 2.84 held", "H 1.73 0.18 1.47 held", "O 3.73 -0.36 2.90 held", "O 2.38 1.84 3.29 held", "Si 5.23 0.02 3.35 held", "O 7.81 2.58 3.41 held", "Si 5.37 4.89 3.87", "O 1.29 -0.51 3.90", "O 5.32 0.60 4.87", "O 5.11 4.27 5.35", "O 3.85 -1.09 6.29", "Si 4.68 0.31 6.33", "O 3.64 1.53 6.64", "Si 5.70 4.41 6.86", "O 7.17 3.71 6.92", "O 0.48 -0.38 7.29", "Si 3.26 -2.15 7.38", "O 5.78 0.29 7.53", "Si 3.42 2.63 7.81", "O 4.69 3.65 7.89", "O 3.22 -1.46 8.86", "O 3.16 1.88 9.25", "H 3.38 0.93 9.29", "Si 8.24 -1.17 10.73", "C 9.99 -0.74 10.23", "C 8.23 -2.95 11.31", "C 7.74 -0.02 12.14", "C 6.25 0.13 12.49", "C 6.00 1.20 13.56", "C 4.52 1.52 13.78", "C 4.28 2.66 14.76", "C 2.79 2.95 14.97", "C 2.49 4.11 15.93", "C 0.99 4.38 16.09", "C 0.68 5.54 17.04", "C -0.82 5.77 17.25", "C -1.12 6.98 18.14", "C -2.61 7.20 18.40", "C -2.89 8.41 19.29", "C -4.37 8.64 19.59", "C -4.64 9.89 20.42", "C -6.12 10.12 20.72", "C -6.39 11.40 21.52", "C -7.87 11.61 21.83", "H 10.16 0.35 10.16", "H 10.27 -1.18 9.27", "H 10.68 -1.14 11.00", "H 7.24 -3.43 11.30", "H 8.60 -2.97 12.35", "H 8.95 -3.56 10.72", "H 8.15 0.97 11.89", "H 8.31 -0.35 13.03", "H 5.68 0.38 11.58", "H 5.84 -0.84 12.85", "H 6.48 0.90 14.51", "H 6.52 2.13 13.25", "H 4.06 1.77 12.81", "H 4.00 0.61 14.14", "H 4.77 3.58 14.38", "H 4.76 2.44 15.73", "H 2.33 3.16 13.99", "H 2.29 2.03 15.34", "H 2.94 3.90 16.92", "H 2.99 5.02 15.55", "H 0.50 3.46 16.46", "H 0.54 4.58 15.10", "H 1.13 6.47 16.64", "H 1.16 5.36 18.01", "H -1.27 4.86 17.70", "H -1.32 5.90 16.27", "H -0.59 6.86 19.10", "H -0.70 7.89 17.67", "H -3.04 6.29 18.87", "H -3.15 7.32 17.44", "H -2.47 9.31 18.82", "H -2.34 8.29 20.25", "H -4.93 8.71 18.63", "H -4.79 7.75 20.11", "H -4.08 9.83 21.37", "H -4.23 10.77 19.89", "H -6.69 10.17 19.76", "H -6.53 9.25 21.26", "H -6.00 12.27 20.96", "H -5.82 11.36 22.46", "H -8.04 12.53 22.40", "H -8.28 10.77 22.42", "H -8.47 11.68 20.90", "Si 2.96 -2.20 10.37", "C 4.58 -2.97 10.85", "C 1.57 -3.44 10.19", "C 2.47 -0.90 11.64", "C 0.96 -0.67 11.85", "C 0.67 0.27 13.02", "C -0.81 0.55 13.23", "C -1.07 1.69 14.23", "C -2.55 1.90 14.54", "C -2.84 3.20 15.29", "C -4.32 3.43 15.57", "C -4.61 4.69 16.38", "C -6.09 4.89 16.69", "C -6.39 6.15 17.50", "C -7.88 6.35 17.79", "C -8.18 7.58 18.65", "C -9.67 7.83 18.86", "C -9.97 9.01 19.78", "C -11.46 9.28 19.99", "C -11.73 10.49 20.89", "C -13.23 10.75 21.10", "H 5.34 -2.18 10.93", "H 4.95 -3.69 10.09", "H 4.52 -3.49 11.82", "H 0.65 -2.97 9.80", "H 1.33 -3.87 11.17", "H 1.84 -4.27 9.51", "H 2.97 0.06 11.43", "H 2.92 -1.25 12.60", "H 0.51 -0.26 10.93", "H 0.45 -1.64 12.03", "H 1.11 -0.16 13.95", "H 1.21 1.22 12.85", "H -1.27 0.82 12.26", "H -1.33 -0.37 13.57", "H -0.65 2.62 13.81", "H -0.52 1.50 15.17", "H -3.14 1.89 13.60", "H -2.93 1.04 15.13", "H -2.28 3.20 16.25", "H -2.44 4.05 14.71", "H -4.73 2.55 16.11", "H -4.88 3.47 14.61", "H -4.22 5.57 15.84", "H -4.04 4.65 17.33", "H -6.47 4.01 17.25", "H -6.67 4.92 15.75", "H -5.83 6.12 18.46", "H -6.00 7.04 16.96", "H -8.28 5.45 18.29", "H -8.43 6.43 16.83", "H -7.72 8.48 18.18", "H -7.68 7.47 19.63", "H -10.16 7.99 17.88", "H -10.14 6.91 19.28", "H -9.48 8.84 20.76", "H -9.49 9.92 19.37", "H -11.95 9.44 19.01", "H -11.94 8.38 20.43", "H -11.26 11.39 20.44", "H -11.24 10.35 21.86", "H -13.40 11.65 21.72", "H -13.71 9.90 21.61", "H -13.75 10.90 20.14"]}, "run_times": ["rev-vdW-DF2 relaxation of a molecule in VASP, with the learned potential PET-MAD-S choosing the steps, 4 runs (73 atoms): 922 to 1,133 s each on 32 vCPUs (AMD EPYC, Intel Xeon).", "single points of a molecule in VASP, in rev-vdW-DF2, optB88-vdW, BEEF-vdW (73 atoms): 814 s on 32 vCPUs (AMD EPYC).", "single points of a molecule in VASP, in r²SCAN+rVV10 (73 atoms): 543 s on 32 vCPUs (AMD EPYC).", "rev-vdW-DF2 relaxation of a molecule in VASP, with the learned potential PET-MAD-S choosing the steps (10 atoms): 458 s on 8 vCPUs (AMD EPYC).", "single points of a molecule in VASP, in rev-vdW-DF2, optB88-vdW, BEEF-vdW (10 atoms): 708 s on 8 vCPUs (AMD EPYC).", "single points of a molecule in VASP, in r²SCAN+rVV10 (10 atoms): 599 s on 8 vCPUs (AMD EPYC).", "search over packings with the learned potential PET-MAD-S and D3 (182 atoms): 1,424 s on 32 vCPUs (AMD EPYC).", "rev-vdW-DF2 relaxation in VASP, with the learned potential PET-MAD-S choosing the steps, 6 runs (56 to 182 atoms): 701 to 16,745 s each on 32 vCPUs (AMD EPYC, Intel Xeon).", "single points in VASP, in rev-vdW-DF2, optB88-vdW, BEEF-vdW, 2 runs (56 to 182 atoms): 818 to 1,004 s each on 32 vCPUs (AMD EPYC, Intel Xeon).", "single points in VASP, in r²SCAN+rVV10, 2 runs (56 to 182 atoms): 1,046 to 1,372 s each on 32 vCPUs (AMD EPYC, Intel Xeon).", "single points in VASP, in rev-vdW-DF2, with spin (182 atoms): 775 s on 32 vCPUs (Intel Xeon)."]}